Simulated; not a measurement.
{"material": "F-43m BP(110) on Fm-3m HfO₂(111)", "family": "junctions of semiconductors and insulators", "design": {"substrate": "HfO2 Fm-3m", "film": "BP", "fit": 1}, "method": "One abrupt interface between two stoichiometric slabs in vacuum, at 0 K, with the film strained to the substrate. Indices are on the axes of each space group's standard setting. Each crystal was relaxed beforehand in r²SCAN+rVV10 in VASP. The learned potential PET-MAD ranked its faces and endings, and with D3 chose the arrangement, and but for magnetic metals and some other magnets set the film's thinning and inner displacements and each slab's far face, which DFT holds as they are. r²SCAN+rVV10 in our DFT code (PAW, 480 eV, dipole correction) relaxed up to 6 Å on each side of the interface, and the same atoms of each slab alone, for up to three pairs of endings. The values are those of the pair with the highest work of separation less the cost of its two cuts, which is the potential's less what the bare slabs gain in DFT. Band edges are those of the unstrained bulk crystals in HSE06, plus any spin–orbit shift from r²SCAN in VASP, lined up by the atoms' potentials in each slab's middle, and followed to the interface along any field there.", "check_against_measurements": {"summary": "The valence offsets were compared with published measurements on 103 pairs, whatever face was measured, and the conduction offsets on 40, many of them derived from measured gaps. They were 0.91 and 0.93 eV off (root mean square). Half of the valence offsets were within 0.38 eV, but 19 missed by over 1 eV, and the worst by 3.9 eV. Sorted afterwards, those with a face that is said to be made neutral by a partly filled plane, or with a warning of a field, did no better than predicting no change, and those with a gap of over 6 eV were about 1.2 eV off. The work and the dipole are unchecked. About a fifth of the library was added after this comparison: most of its magnets, ordered alloys and semimetals, every crystal of over 24 atoms, and those with Pr, Nd or a noble gas.", "properties": {"valence offset": {"bar": "missed, with a mean error in a change of 0.92 eV, against a bar of 0.35 and 1.76 for predicting no change", "least_change_taken_as_resolved": "0.95 eV"}, "conduction offset": {"bar": "missed, with a mean error in a change of 0.70 eV, against a bar of 0.35 and 1.42 for predicting no change", "least_change_taken_as_resolved": "0.95 eV"}}}, "known_limit": "Our DFT code often warns that a k-mesh, which is shifted off Γ, lacks the crystal's symmetry. For 107 bulk crystals with that warning, the HSE06 gaps were within 0.1 eV of VASP's. Its effect on the slabs is untested.", "warnings": ["Nothing tests how far the two crystals would react in time, or whether this interface could be grown. Other faces, endings or oxygen contents can give very different values."], "caution": "Some of these results are doubtful; see the notes after them.", "substrate": {"formula": "HfO2", "space_group": "Fm-3m", "lattice_lengths_A": [5.038, 5.038, 5.038], "face": "(111)", "cells_in_the_ending": 1, "outer_planes_before_relaxing": "O, Hf at 0.7 Å, O at 1.5 Å, O at 2.9 Å", "on_the_relaxed_bare_face": "each element's outermost atom lies at a depth of 0.0 Å for O and 0.8 Å for Hf", "hse06_gap_eV": 5.43, "r2scan_rvv10_gap_without_spin_orbit_coupling_eV": 4.29, "spin_orbit_coupling_included": true, "bare_ionisation_energy_eV": 7.87, "bare_electron_affinity_eV": 2.44}, "film": {"formula": "BP", "space_group": "F-43m", "lattice_lengths_A": [4.527, 4.527, 4.527], "face": "(110)", "cells_in_the_ending": 1, "outer_planes_before_relaxing": "BP, BP at 1.6 Å", "on_the_relaxed_bare_face": "each element's outermost atom lies at a depth of 0.0 Å for P and 0.5 Å for B", "note": "The lattice lengths are the unstrained crystal's, and the bare levels the strained film's.", "hse06_gap_eV": 1.95, "r2scan_rvv10_gap_without_spin_orbit_coupling_eV": 1.38, "spin_orbit_coupling_included": false, "bare_ionisation_energy_eV": 5.85, "bare_electron_affinity_eV": 3.9}, "fit": "4 cells of BP(110) on 5 of HfO₂(111), with [1-10] along [1-21], in 55.0 Å² and 217 atoms; the film is strained by −1.6% and −3.6% in the plane and +0.8% along its normal", "values": {"valence_offset_eV": 3.44, "conduction_offset_eV": -0.04, "work_of_separation_J_per_m2": 1.58, "shortest_distance_across_A": 1.44, "interface_dipole_eV": 1.43, "alignment": "between types I and II, as the two conduction edges are nearly level"}, "standard_errors": {}, "definitions": {"valence_offset_eV": "The film's valence edge less the substrate's.", "conduction_offset_eV": "The film's conduction edge less the substrate's.", "work_of_separation_J_per_m2": "The energy to part the interface into two relaxed slabs, with the film still strained.", "shortest_distance_across_A": "The shortest distance between an atom of the substrate and one of the film.", "interface_dipole_eV": "How far joining raises the film's levels against the substrate's, from where a common vacuum level puts them."}, "search": ["the learned potential PET-MAD, with D3's dispersion, relaxed 32 placings, and has a work of separation of 1.69 J/m² for this one", "HfO₂ ends, before relaxing and in one cell of its face, in O, Hf at 0.7 Å, O at 1.5 Å, O at 2.9 Å", "BP ends, before relaxing and in one cell of its face, in BP, BP at 1.6 Å"], "other_endings": [], "bonding": "shortest distance across 1.44 Å (B–O, the film's atom first); contacts within 1.17 times their covalent radii and 0.7 Å of both atoms' shortest: B–O 5.5 per nm² at 1.44–1.53 Å, P–Hf 9.1 per nm² at 2.66–3.29 Å", "structure": {"cell_A": [[0.0, 6.17, 0.0], [-8.906, -3.085, 0.0], [0.0, 0.0, 56.0]], "symbols": "O Hf O O Hf O O Hf O O Hf O O Hf O O Hf O O Hf O O Hf O O Hf O O Hf O O Hf O O Hf O O Hf O O Hf O O Hf O O Hf O O Hf O O Hf O O Hf O O Hf O O Hf O O Hf O O Hf O O Hf O O Hf O O Hf O O Hf O O Hf O O Hf O O Hf O O Hf O O Hf O O Hf O O Hf O O Hf O B P B P B P B P B P B P B P B P B P B P B P B P B P B P B P B P B P B P B P B P B P B P B P B P B P B P B P B P B P B P B P B P B P B P B P B P B P B P B P B P B P B P B P B P B P B P B P B P B P B P B P B P B P B P B P B P", "substrate_atoms": 105, "positions_from_the_learned_potential_A": [[-7.12, 2.06, 7.0], [-7.13, -0.01, 7.8], [-5.34, 1.03, 8.53], [-7.12, -0.0, 9.93], [-5.35, 1.03, 10.67], [-7.12, 2.06, 11.4], [-5.34, 1.03, 12.87], [-7.12, 2.06, 13.6], [-7.12, 0.0, 14.32], [-7.12, 2.06, 15.78], [-7.12, 0.0, 16.5], [-5.34, 1.03, 17.23], [-7.12, 0.0, 18.69], [-5.34, 1.03, 19.41], [-7.12, 2.06, 20.14], [-5.32, 1.04, 21.65], [-7.15, 2.03, 22.3], [-7.13, -0.14, 23.06], [-7.27, 1.84, 24.52], [-7.36, -0.14, 25.38], [-4.16, 1.5, 26.76], [-3.56, 2.06, 7.0], [-3.57, -0.01, 7.8], [-1.78, 1.03, 8.53], [-3.56, -0.0, 9.93], [-1.79, 1.03, 10.67], [-3.56, 2.06, 11.4], [-1.78, 1.03, 12.87], [-3.56, 2.06, 13.6], [-3.56, 0.0, 14.32], [-3.56, 2.06, 15.78], [-3.56, 0.0, 16.5], [-1.78, 1.03, 17.23], [-3.56, 0.0, 18.69], [-1.78, 1.03, 19.41], [-3.56, 2.06, 20.14], [-1.82, 1.08, 21.68], [-3.55, 2.11, 22.3], [-3.62, -0.22, 23.16], [-3.23, 1.91, 24.51], [-3.51, 0.02, 25.38], [-8.56, -1.79, 26.79], [-5.34, -1.03, 7.0], [-5.35, 3.08, 7.8], [-3.56, 4.11, 8.53], [-5.34, 3.08, 9.93], [-3.57, 4.11, 10.67], [-5.34, -1.03, 11.4], [-3.56, 4.11, 12.87], [-5.34, -1.03, 13.6], [-5.34, 3.09, 14.32], [-5.34, -1.03, 15.78], [-5.34, 3.09, 16.5], [-3.56, 4.11, 17.23], [-5.34, 3.09, 18.69], [-3.56, 4.11, 19.41], [-5.34, -1.03, 20.14], [-3.6, 4.08, 21.54], [-5.36, -1.02, 22.24], [-5.26, 3.09, 23.19], [-5.42, 0.42, 24.99], [-5.3, 2.63, 25.23], [-3.85, 4.17, 25.54], [-8.9, -1.03, 7.0], [-0.0, 6.16, 7.8], [-7.12, -2.06, 8.53], [-8.91, 3.08, 9.93], [-7.13, -2.06, 10.67], [-0.0, 2.06, 11.4], [-7.12, -2.06, 12.87], [0.0, 2.06, 13.6], [-0.0, 0.0, 14.32], [0.0, 2.06, 15.78], [-0.0, 0.0, 16.5], [-7.12, -2.06, 17.23], [-0.0, 0.0, 18.69], [-7.12, -2.06, 19.41], [0.0, 2.06, 20.14], [-7.08, -2.12, 21.58], [-8.87, -1.01, 22.32], [-8.86, -3.02, 23.04], [-0.27, 2.14, 24.54], [-8.64, 3.15, 25.19], [-6.73, -2.01, 25.09], [-1.78, 5.14, 7.0], [-1.78, 3.08, 7.8], [-8.9, 1.03, 8.53], [-1.78, 3.08, 9.93], [-0.01, 4.11, 10.67], [-1.78, 5.14, 11.4], [-0.0, 4.11, 12.87], [-1.78, 5.14, 13.6], [-1.78, 3.09, 14.32], [-1.78, 5.14, 15.78], [-1.78, 3.09, 16.5], [-0.0, 4.11, 17.23], [-1.78, 3.09, 18.69], [0.0, 4.11, 19.41], [-1.78, 5.14, 20.14], [-8.88, 1.05, 21.62], [-1.82, 5.21, 22.29], [-1.83, 3.29, 23.05], [-1.64, 5.38, 24.68], [-1.91, 3.38, 25.18], [-8.88, 1.21, 26.37], [-3.08, 2.84, 48.5], [-4.04, 4.38, 49.0], [-5.04, 4.38, 47.24], [-1.71, 2.84, 47.21], [-2.82, 2.84, 45.58], [-3.96, 4.38, 45.6], [-5.05, 4.38, 43.99], [-1.73, 2.84, 43.99], [-2.82, 2.84, 42.37], [-3.95, 4.38, 42.37], [-5.05, 4.38, 40.76], [-1.73, 2.84, 40.76], [-2.82, 2.84, 39.15], [-3.95, 4.38, 39.15], [-5.05, 4.38, 37.53], [-1.73, 2.84, 37.53], [-2.82, 2.84, 35.92], [-3.95, 4.38, 35.92], [-5.05, 4.38, 34.31], [-1.73, 2.84, 34.31], [-2.82, 2.84, 32.69], [-3.95, 4.38, 32.7], [-5.05, 4.38, 31.1], [-1.72, 2.85, 31.08], [-2.81, 2.83, 29.46], [-3.92, 4.38, 29.49], [-5.28, -1.78, 28.18], [-1.77, 2.82, 27.82], [-7.53, -0.25, 48.5], [-8.49, 1.3, 49.0], [-0.59, 4.38, 47.24], [-6.16, -0.25, 47.21], [-7.27, -0.25, 45.58], [-8.41, 1.3, 45.6], [-0.59, 4.38, 43.99], [-6.18, -0.25, 43.99], [-7.27, -0.25, 42.37], [-8.41, 1.3, 42.37], [-0.59, 4.38, 40.76], [-6.18, -0.25, 40.76], [-7.27, -0.25, 39.15], [-8.41, 1.3, 39.15], [-0.59, 4.38, 37.53], [-6.18, -0.25, 37.53], [-7.27, -0.25, 35.92], [-8.41, 1.3, 35.92], [-0.59, 4.38, 34.31], [-6.18, -0.25, 34.31], [-7.27, -0.25, 32.7], [-8.41, 1.3, 32.68], [-0.58, 4.38, 31.05], [-6.19, -0.24, 31.09], [-7.28, -0.24, 29.47], [-8.42, 1.3, 29.4], [-0.63, 4.37, 27.75], [-6.19, -0.2, 27.83], [-3.08, -0.25, 48.5], [-4.04, 1.3, 49.0], [-5.04, 1.3, 47.24], [-1.71, -0.25, 47.21], [-2.82, -0.25, 45.58], [-3.96, 1.3, 45.6], [-5.05, 1.3, 43.99], [-1.73, -0.25, 43.99], [-2.82, -0.25, 42.37], [-3.95, 1.3, 42.37], [-5.05, 1.3, 40.76], [-1.73, -0.25, 40.76], [-2.82, -0.25, 39.15], [-3.95, 1.3, 39.15], [-5.05, 1.3, 37.53], [-1.73, -0.25, 37.53], [-2.82, -0.25, 35.92], [-3.95, 1.3, 35.92], [-5.05, 1.3, 34.31], [-1.73, -0.25, 34.31], [-2.82, -0.25, 32.69], [-3.95, 1.3, 32.71], [-5.05, 1.29, 31.11], [-1.71, -0.25, 31.08], [-2.8, -0.24, 29.47], [-3.93, 1.29, 29.54], [-4.98, 1.33, 27.94], [-1.83, -0.25, 27.78], [-7.53, 2.84, 48.5], [-8.49, -1.79, 49.0], [-0.59, 1.3, 47.24], [-6.16, 2.84, 47.21], [-7.27, 2.84, 45.58], [-8.41, -1.79, 45.6], [-0.59, 1.3, 43.99], [-6.18, 2.84, 43.99], [-7.27, 2.84, 42.37], [-8.41, -1.79, 42.37], [-0.59, 1.3, 40.76], [-6.18, 2.84, 40.76], [-7.27, 2.84, 39.15], [-8.41, -1.79, 39.15], [-0.59, 1.3, 37.53], [-6.18, 2.84, 37.53], [-7.27, 2.84, 35.92], [-8.41, -1.79, 35.92], [-0.59, 1.3, 34.31], [-6.18, 2.84, 34.31], [-7.27, 2.84, 32.7], [-8.41, -1.79, 32.71], [-0.59, 1.3, 31.11], [-6.19, 2.84, 31.08], [-7.3, 2.84, 29.48], [-8.43, -1.79, 29.51], [-0.6, 1.29, 27.88], [-6.21, 2.81, 27.85]], "relaxed_positions_A": [[-7.12, 2.06, 7.0], [-7.13, -0.01, 7.8], [-5.34, 1.03, 8.53], [-7.12, -0.0, 9.93], [-5.35, 1.03, 10.67], [-7.12, 2.06, 11.4], [-5.34, 1.03, 12.87], [-7.12, 2.06, 13.6], [-7.12, 0.0, 14.32], [-7.12, 2.06, 15.78], [-7.12, 0.0, 16.5], [-5.34, 1.03, 17.23], [-7.12, 0.0, 18.69], [-5.34, 1.03, 19.41], [-7.12, 2.06, 20.14], [-5.32, 1.04, 21.61], [-7.14, 2.02, 22.34], [-7.13, -0.11, 23.0], [-7.29, 1.82, 24.52], [-7.36, -0.15, 25.43], [-4.17, 1.51, 26.74], [-3.56, 2.06, 7.0], [-3.57, -0.01, 7.8], [-1.78, 1.03, 8.53], [-3.56, -0.0, 9.93], [-1.79, 1.03, 10.67], [-3.56, 2.06, 11.4], [-1.78, 1.03, 12.87], [-3.56, 2.06, 13.6], [-3.56, 0.0, 14.32], [-3.56, 2.06, 15.78], [-3.56, 0.0, 16.5], [-1.78, 1.03, 17.23], [-3.56, 0.0, 18.69], [-1.78, 1.03, 19.41], [-3.56, 2.06, 20.14], [-1.82, 1.08, 21.65], [-3.55, 2.1, 22.33], [-3.62, -0.18, 23.12], [-3.22, 1.91, 24.49], [-3.52, 0.03, 25.41], [-8.52, -1.73, 26.76], [-5.34, -1.03, 7.0], [-5.35, 3.08, 7.8], [-3.56, 4.11, 8.53], [-5.34, 3.08, 9.93], [-3.57, 4.11, 10.67], [-5.34, -1.03, 11.4], [-3.56, 4.11, 12.87], [-5.34, -1.03, 13.6], [-5.34, 3.09, 14.32], [-5.34, -1.03, 15.78], [-5.34, 3.09, 16.5], [-3.56, 4.11, 17.23], [-5.34, 3.09, 18.69], [-3.56, 4.11, 19.41], [-5.34, -1.03, 20.14], [-3.61, 4.08, 21.53], [-5.36, -1.02, 22.25], [-5.26, 3.06, 23.17], [-5.43, 0.41, 24.95], [-5.3, 2.63, 25.23], [-3.85, 4.17, 25.51], [-8.9, -1.03, 7.0], [-0.0, 6.16, 7.8], [-7.12, -2.06, 8.53], [-8.91, 3.08, 9.93], [-7.13, -2.06, 10.67], [-0.0, 2.06, 11.4], [-7.12, -2.06, 12.87], [0.0, 2.06, 13.6], [0.0, 0.0, 14.32], [0.0, 2.06, 15.78], [0.0, 0.0, 16.5], [-7.12, -2.06, 17.23], [0.0, 0.0, 18.69], [-7.12, -2.06, 19.41], [0.0, 2.06, 20.14], [-7.08, -2.13, 21.57], [-8.89, -0.99, 22.36], [-8.85, -3.01, 23.04], [-0.27, 2.16, 24.52], [-8.65, 3.14, 25.22], [-6.74, -2.01, 25.02], [-1.78, 5.14, 7.0], [-1.78, 3.08, 7.8], [-8.9, 1.03, 8.53], [-1.78, 3.08, 9.93], [-0.01, 4.11, 10.67], [-1.78, 5.14, 11.4], [0.0, 4.11, 12.87], [-1.78, 5.14, 13.6], [-1.78, 3.09, 14.32], [-1.78, 5.14, 15.78], [-1.78, 3.09, 16.5], [0.0, 4.11, 17.23], [-1.78, 3.09, 18.69], [0.0, 4.11, 19.41], [-1.78, 5.14, 20.14], [-8.89, 1.06, 21.61], [-1.81, 5.22, 22.33], [-1.84, 3.29, 23.03], [-1.65, 5.39, 24.63], [-1.91, 3.4, 25.2], [-8.9, 1.21, 26.35], [-3.07, 2.84, 48.5], [-4.02, 4.38, 49.0], [-5.03, 4.38, 47.24], [-1.7, 2.84, 47.21], [-2.81, 2.84, 45.59], [-3.94, 4.38, 45.61], [-5.03, 4.38, 43.99], [-1.71, 2.84, 43.99], [-2.81, 2.84, 42.38], [-3.94, 4.38, 42.38], [-5.03, 4.38, 40.76], [-1.71, 2.84, 40.76], [-2.81, 2.84, 39.15], [-3.94, 4.38, 39.15], [-5.03, 4.38, 37.54], [-1.71, 2.84, 37.54], [-2.81, 2.84, 35.92], [-3.94, 4.38, 35.92], [-5.03, 4.38, 34.31], [-1.71, 2.84, 34.31], [-2.81, 2.84, 32.69], [-3.94, 4.38, 32.7], [-5.05, 4.38, 31.1], [-1.71, 2.84, 31.07], [-2.81, 2.83, 29.46], [-3.92, 4.38, 29.49], [-5.27, -1.8, 28.17], [-1.77, 2.82, 27.81], [-7.52, -0.25, 48.5], [-8.47, 1.29, 49.0], [-0.58, 4.38, 47.24], [-6.15, -0.25, 47.21], [-7.26, -0.25, 45.59], [-8.4, 1.29, 45.61], [-0.58, 4.38, 43.99], [-6.17, -0.25, 43.99], [-7.26, -0.25, 42.38], [-8.39, 1.3, 42.38], [-0.58, 4.38, 40.76], [-6.17, -0.25, 40.76], [-7.26, -0.25, 39.15], [-8.39, 1.3, 39.15], [-0.58, 4.38, 37.54], [-6.17, -0.25, 37.54], [-7.26, -0.25, 35.92], [-8.39, 1.3, 35.92], [-0.58, 4.38, 34.31], [-6.17, -0.25, 34.31], [-7.26, -0.25, 32.7], [-8.39, 1.29, 32.69], [-0.58, 4.38, 31.06], [-6.18, -0.24, 31.09], [-7.29, -0.25, 29.48], [-8.42, 1.3, 29.4], [-0.63, 4.37, 27.74], [-6.18, -0.2, 27.82], [-3.07, -0.25, 48.5], [-4.02, 1.29, 49.0], [-5.03, 1.29, 47.24], [-1.7, -0.25, 47.21], [-2.81, -0.25, 45.59], [-3.94, 1.29, 45.61], [-5.03, 1.3, 43.99], [-1.71, -0.25, 43.99], [-2.81, -0.25, 42.38], [-3.94, 1.3, 42.38], [-5.03, 1.3, 40.76], [-1.71, -0.25, 40.76], [-2.81, -0.25, 39.15], [-3.94, 1.3, 39.15], [-5.03, 1.3, 37.54], [-1.71, -0.25, 37.54], [-2.81, -0.25, 35.92], [-3.94, 1.3, 35.92], [-5.03, 1.3, 34.31], [-1.71, -0.25, 34.31], [-2.81, -0.25, 32.69], [-3.94, 1.29, 32.71], [-5.04, 1.29, 31.11], [-1.71, -0.26, 31.07], [-2.79, -0.24, 29.46], [-3.93, 1.29, 29.53], [-4.98, 1.33, 27.94], [-1.81, -0.24, 27.75], [-7.52, 2.84, 48.5], [-8.47, -1.79, 49.0], [-0.58, 1.29, 47.24], [-6.15, 2.84, 47.21], [-7.26, 2.84, 45.59], [-8.4, -1.79, 45.61], [-0.58, 1.3, 43.99], [-6.17, 2.84, 43.99], [-7.26, 2.84, 42.38], [-8.39, -1.79, 42.38], [-0.58, 1.3, 40.76], [-6.17, 2.84, 40.76], [-7.26, 2.84, 39.15], [-8.39, -1.79, 39.15], [-0.58, 1.3, 37.54], [-6.17, 2.84, 37.54], [-7.26, 2.84, 35.92], [-8.39, -1.79, 35.92], [-0.58, 1.3, 34.31], [-6.17, 2.84, 34.31], [-7.26, 2.84, 32.7], [-8.4, -1.79, 32.7], [-0.59, 1.3, 31.1], [-6.17, 2.83, 31.08], [-7.3, 2.84, 29.49], [-8.42, -1.79, 29.5], [-0.56, 1.31, 27.85], [-6.22, 2.79, 27.83]], "largest_force_eV_per_A": 0.05}, "notes_on_the_results": {"warnings": ["The joined cell has rearranged, moving an atom of O in HfO₂ by 2.3 Å, and another search could end elsewhere."]}, "run_times": ["structure search with the learned potential PET-MAD and D3 (217 atoms): 1,026 s on 16 vCPUs (AMD EPYC).", "r²SCAN+rVV10 potentials and edges of a bulk crystal in our DFT code, 2 runs (2 to 3 atoms): 6 to 7 s each on 16 vCPUs (Intel Xeon).", "HSE06 band edges of a bulk crystal in our DFT code, 2 runs (2 to 3 atoms): 7 to 8 s each on 16 vCPUs (Intel Xeon).", "r²SCAN+rVV10 relaxation of a slab in our DFT code, 3 runs (105 to 217 atoms): 58 to 1,140 s each on 16 vCPUs (AMD EPYC).", "r²SCAN+rVV10 single point of a slab in our DFT code, 3 runs (105 to 217 atoms): 45 to 328 s each on 16 vCPUs (AMD EPYC)."]}